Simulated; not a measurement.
{"series": "Ordered monolayers: R–SH → RS* + ½ H₂; bare Ir(111); 5.24 molecules per nm²", "what_changes": "the tail", "about": "These values are gathered from the members' own records, and the series may have further members that aren't given here. A pair of members is compared in the methods that have both. The methods disagree on it if two put it in opposite orders, each by more than any stated margin, and it's otherwise too close to tell if one is within that margin. Signs are counted likewise. A percentage is null where the mean size is within the margin. Agreement between methods doesn't show that they're right.", "quantities": [{"quantity": "the energy of the equation, per molecule, in eV"}, {"quantity": "the change of work function, in eV", "methods_and_checks": ["Plane-wave PAW DFT in VASP 6.6.1, at 0 K with no vibrations. rev-vdW-DF2 relaxed the structures, and r²SCAN+rVV10, optB88-vdW and BEEF-vdW are single points on those. These calculations missed our marks against measured monolayers, as their changes of work function are off by 69 to 87%, mostly too negative, and their energies are unchecked. A second, harder search of 55 random layers found a packing over 0.1 eV lower for 3 of them, by up to 0.3 eV (16%). It moved their changes of work function, which depend strongly on the packing, by about 0.14 eV (12%) on average, and by up to 1.6 eV."], "members": [{"member": "R = ethyl", "rev-vdW-DF2": -2.26, "r²SCAN+rVV10": -2.26, "optB88-vdW": -2.21, "BEEF-vdW": -2.07}, {"member": "R = butyl", "rev-vdW-DF2": -2.33, "r²SCAN+rVV10": -2.31, "optB88-vdW": -2.28, "BEEF-vdW": -2.16}, {"member": "R = phenyl", "rev-vdW-DF2": -2.63, "r²SCAN+rVV10": -2.65, "optB88-vdW": -2.58, "BEEF-vdW": -2.44}, {"member": "R = benzyl", "rev-vdW-DF2": -2.12, "r²SCAN+rVV10": -2.09, "optB88-vdW": -2.08, "BEEF-vdW": -1.97}, {"member": "R = octyl", "rev-vdW-DF2": -2.36, "r²SCAN+rVV10": -2.34, "optB88-vdW": -2.31, "BEEF-vdW": -2.19}, {"member": "R = 11-aminoundecyl", "rev-vdW-DF2": -2.67, "r²SCAN+rVV10": -2.67, "optB88-vdW": -2.61, "BEEF-vdW": -2.47}, {"member": "R = 11-hydroxyundecyl", "rev-vdW-DF2": -2.11, "r²SCAN+rVV10": -2.11, "optB88-vdW": -2.05, "BEEF-vdW": -1.92}, {"member": "R = undec-10-enyl", "rev-vdW-DF2": -1.93, "r²SCAN+rVV10": -1.89, "optB88-vdW": -1.89, "BEEF-vdW": -1.76}, {"member": "R = undecyl", "rev-vdW-DF2": -2.38, "r²SCAN+rVV10": -2.37, "optB88-vdW": -2.34, "BEEF-vdW": -2.2}, {"member": "R = biphenyl-4-yl", "rev-vdW-DF2": -2.75, "r²SCAN+rVV10": -2.79, "optB88-vdW": -2.71, "BEEF-vdW": -2.59}, {"member": "R = dodecyl", "rev-vdW-DF2": -2.37, "r²SCAN+rVV10": -2.36, "optB88-vdW": -2.32, "BEEF-vdW": -2.19}, {"member": "R = octadecyl", "rev-vdW-DF2": -2.33, "r²SCAN+rVV10": -2.32, "optB88-vdW": -2.28, "BEEF-vdW": -2.16}], "agreement": {"margin": 0.3, "all methods": {"on_each_member's_sign": {"agree": 12, "disagree": 0}, "on_each_pair's_order": {"agree": 25, "disagree": 0, "too_close_to_tell": 41}}, "r²SCAN+rVV10 against rev-vdW-DF2": {"on_each_member's_sign": {"agree": 12, "disagree": 0}, "on_each_pair's_order": {"agree": 26, "disagree": 0, "too_close_to_tell": 40}, "mean_difference": 0.00667, "mean_absolute_difference_as_percent_of_the_mean_size": 0.7, "mean_absolute_difference_in_changes_between_members_as_percent_of_their_mean_size": null}, "optB88-vdW against rev-vdW-DF2": {"on_each_member's_sign": {"agree": 12, "disagree": 0}, "on_each_pair's_order": {"agree": 25, "disagree": 0, "too_close_to_tell": 41}, "mean_difference": 0.0483, "mean_absolute_difference_as_percent_of_the_mean_size": 2.1, "mean_absolute_difference_in_changes_between_members_as_percent_of_their_mean_size": null}, "BEEF-vdW against rev-vdW-DF2": {"on_each_member's_sign": {"agree": 12, "disagree": 0}, "on_each_pair's_order": {"agree": 25, "disagree": 0, "too_close_to_tell": 41}, "mean_difference": 0.177, "mean_absolute_difference_as_percent_of_the_mean_size": 7.5, "mean_absolute_difference_in_changes_between_members_as_percent_of_their_mean_size": null}}}]}